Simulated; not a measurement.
{"formula": "Ta4CuSi", "space_group": "I422", "property": "plasma frequency and Fermi velocity", "method": {"name": "r²SCAN", "program": "The DFT code and BoltzTraP2 26.3.1", "known_error": "In our tests on 28 metals, its plasma frequencies missed the measured ones by 13% in the median and were mostly too high, most of all in the magnets Fe and FeSn, at 1.7 and 2.6 times the measured."}, "notes": ["BoltzTraP2 interpolated the bands from 196 irreducible k-points. The sums over the Fermi surface are at 300 K, without spin–orbit coupling. The plasma frequency is Drude's, unscreened. All electrons are taken to have one mean free path λ, which isn't calculated. Correlations that make electrons heavier are left out."], "structure": {"cell": {"a": 6.205, "c": 4.971}, "sites": [["Ta", "8j", 0.1586, 0.6586, 0.25], ["Cu", "2a", 0, 0, 0], ["Si", "2b", 0, 0, 0.5]], "relaxed_in": "r²SCAN", "starting_structure": "a guess, made by putting other elements into another crystal's structure, and relaxing or resizing it with learned potentials"}, "values": {"plasma_frequency_eV": 3.45, "rms_fermi_velocity_1e5_m_per_s": 3.71, "resistivity_times_mean_free_path_1e-16_ohm_m2": 16.3, "lowest_plasma_frequency_eV": 2.79, "highest_plasma_frequency_eV": 4.5, "resistivity_times_mean_free_path_along_best_axis_1e-16_ohm_m2": 9.45, "resistivity_times_mean_free_path_along_worst_axis_1e-16_ohm_m2": 25.6}, "ground_state": {"method": "r²SCAN", "program": "dft", "energy_above_hull_meV_per_atom": 0, "magnetic_order": "none"}, "notes_on_the_results": {"notes": ["The plasma frequency is 2.79 eV in the ab plane and 4.50 along c, with a root mean square of 3.45. On their own k-mesh, these sums have 0.53 states per eV and atom at the Fermi level.", "The resistivity times λ is 25.6 × 10⁻¹⁶ Ω m² in the ab plane and 9.45 along c, with a harmonic mean of 16.3."]}, "run_times": {"this_property": ["r²SCAN single point with band energies, 3 runs (6 atoms, 8×8×8 k-mesh): from 15 s (bands at 84 k-points) to 29 s (bands at 320 k-points) on 4 vCPUs (AMD EPYC), summing to 64 s.", "BoltzTraP2, band interpolation and Boltzmann transport, 2 runs (6 atoms, 3 bands): 4 s (196 irreducible k-points) and 5 s (84 irreducible k-points) on 4 vCPUs (AMD EPYC).", "Together these used 4.9 vCPU-minutes."]}}